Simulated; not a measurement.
{"film": "amorphous InGaZnO₄ (cooled at 270 K/ps)", "defect": "one Cl in place of an O", "series": "Cl atoms in place of O in amorphous InGaZnO₄ (cooled at 270 K/ps), from site to site", "method": "Plane-wave PAW DFT in our DFT code, at the one k-point (¼, ¼, ¼) and at the film's own fixed lattice. r²SCAN found the structures, with the middle of a smooth cutoff at 330 eV in the searches and then at 540 eV. HSE06, DD-PBE0 and HISS are single points at those structures, at 510 eV. DD-PBE0 has 1/ε∞ = 0.279 of exact exchange, by the film's calculated ε∞, and HISS is a double range-separated hybrid. An even number of electrons was relaxed without spin, and then tested for a lower magnetic state in r²SCAN, but not in the hybrids. \"HSE06, relaxed\" is no single point, but has each structure converged again in HSE06. At each charge DFT relaxed starting structures about the site. Where a first round of those gave a form of the wanted sort, with an even number of electrons, a learned potential proposed more. The lowest form of that sort was taken, which needn't be the lowest in the cell. Where hops were searched, it then settled, step by step, into any lower minimum that it reaches with its charge kept, either over less than 0.2 eV or, if that minimum is no hop away, by a way no higher than its lowest hop. The film wasn't annealed about it. At +1 it's the ion Cl⁻ at the chosen O's site, or within 2.5 Å of it. At −1, r²SCAN searched for a form that traps two further electrons on metals, of which one lies within 4.2 Å of that site or of the ion. Where there is none, or the level (+1/−1) lies over the conduction edge, it's a shallow donor as far as this search shows, and any such trap is at most metastable. Its starts had the ion at or beside its site, so that form and level are for an ion that has had no time to diffuse away. Parting into a neutral vacancy and a distant ion is often lower, and is estimated apart, where both were calculated. That adds the vacancy's formation energy to that of the added ion that is its cell's lowest in r²SCAN, with no interaction or barrier. Charge 0 wasn't searched, since all three traps of one electron that we tested gave it to the band in a larger cell. A hop moves the defect by over 1.5 Å, or changes which anions are bonded to each other. It keeps its charge all the way, and in r²SCAN has a barrier back of at least 0.15 eV. Ways on which the charge leaves for a band weren't aimed at, and don't count. A move of under 2.5 Å counts only if the ion both loses a metal and gains one. Changing places with an O was hardly searched. A hop may only cross the void that it's in, and leaving that can take several times as much, so the lowest doesn't show how mobile it is. Its hops were aimed at places between the film's atoms. Most leave its own site vacant, though an O may move in. Those by way of a second vacancy, which may be far lower, weren't searched. A hop's barrier is r²SCAN's highest saddle over the start, with no zero-point energy or correction for images. Where it has several, those within 0.1 eV of that one were tested too, and some lower ones, as where its prefactor is large. Its rate adds the waiting time over any of them that lengthens the wait by a quarter or more in some method. An untested one may still be the slowest. A rate is along that one way, and counts no time in any minimum but the start. A hop's end may fall further. A single hop may be undone, so these aren't the activation energies of diffusion. Climbing-image nudged elastic bands (NEBs) ran towards the likeliest neighbouring minima. A saddle was sought at each hump, and any that converged was relaxed down both sides, until saddles, or NEBs with no hump, joined the two ends, or a few rounds had run. The lowest hops found are given, with each sort of end in turn. Rates are from harmonic transition-state theory with quantum modes and no thermal expansion, times Skodje and Truhlar's tunnelling factor for a parabolic barrier. A prefactor is one saddle's rate divided by exp(−barrier/kT), so it includes the zero-point energy, which the barrier leaves out. Every method's rate has r²SCAN's prefactor, in which any other mode within 15 cm⁻¹ of zero counts as 15. The modes are the whole cell's, at the lower cutoff. Structures and charges are r²SCAN's. A way that was still unjoined after a few rounds of NEBs was dropped, unless those put it under every joined hop, in which case more were run. In, Ga and Zn count as bonded to O, F or N within 2.65, 2.35 and 2.5 Å, and to Cl within 0.35 more. Two anions are bonded within 2.1 Å, or 2.3 with Cl. A metal's count of O leaves out an added O₂. Its bond to O is broken or made if it passes that length by 0.15 Å on both sides.", "film's_making": "The film is modelled by 8 cubic, periodic and stoichiometric cells of 168 atoms, with no surface and no hydrogen of their own. A learned potential cooled each from a melt, at 270 K/ps from 1,900 to 700 K, at no pressure. r²SCAN relaxed the cells to zero pressure, though a cube keeps a shear stress of about 1 GPa, and aged them: it put a vacancy (neutral, and +2) or a proton at each O, or a hydride beside each metal atom, relaxed, undid that and relaxed again, and kept any form that was over 0.04 eV lower with no O–O or metal–metal bond. A wider search can still find lower ones. A sputtered or ALD film isn't made so, and its structure may differ.", "known_errors": "At 14 sites of seven such defects in two compositions, r²SCAN's search was repeated with about twice the starts and paths. Two, of F and Cl in an O's place, found lower starts and hadn't ended. Of the others' 14 lowest barriers, eight stayed within 0.05 eV, and six fell, by 3 to 23%, so a lower hop is often missed. Converged again in cells four times as large, in r²SCAN at the lower cutoff, 13 barriers moved by 0.06 eV (root mean square; 4% of their mean), and one of them by about 20%. Another, which moves 26 atoms, didn't converge there. At the same structures, 94 r²SCAN barriers, none of them O₂'s, differed in VASP by 0.05 eV (root mean square; 4% of their mean), and the oxide ion's by 9%. Against the RPA at the same structures, 131 barriers of F, Cl, N₂ and the oxide ion differed by 8% in r²SCAN, 4% in HSE06, 5% in DD-PBE0 and 14% in HISS (root mean squares, over their mean of 1.3 eV). These defects' prefactors weren't tested, and nor was the harmonic approximation.", "lab_check": "We know of no measured barrier or rate that is surely this defect's, so these values are unchecked.", "cell": {"atoms": "In24 Ga24 Zn24 O96", "side_Å": 12.91, "film's_density_g/cm³": 5.75}, "site": "cell 6, site 118 (In2Ga), an O that was chosen at random, apart from its cell's others", "charges": [{"charge": "+1", "start": {"it_is": "a chloride ion", "its_anions": [{"atom": "Cl", "its_metals_(and_how_many_O_each_has)": "In at 2.52 Å (5 O), In at 2.56 Å (4 O)", "Bader_charge_e": -0.63}]}, "search": "36 relaxations at neighbouring places, 7 NEBs and 7 saddles, some of which may be the same", "hops": [{"hop": "Cl moves to another place", "its_move_Å": 2.23, "its_metals": {"kept": "In", "lost": "In", "gained": "GaZn"}, "from_its_site_at_the_start_and_the_end_Å": [0.5, 2.5], "an_O_ends_within_1_Å_of_where_it_was": false, "saddles_on_the_way": 1, "film's_change": {"furthest_move": "Cl by 2.23 Å", "move_over_0.5_Å": "1 Cl, 7 O and 2 Zn", "bonds_broken": "3 In–O and 4 Zn–O", "bonds_made": "3 In–O and 1 Zn–O"}, "saddle": {"its_unstable_mode_moves_most": "O", "its_anions": [{"atom": "Cl", "its_metals_(and_how_many_O_each_has)": "In at 2.51 Å (4 O), In at 2.73 Å (5 O)", "Bader_charge_e": -0.64}], "moving_O's_metals": "Zn at 1.83 Å (3 O), In at 2.13 Å (4 O), In at 2.14 Å (6 O)", "atoms_within_3.5_Å_of_the_moving_O_xyz": "O 0.00 0.00 0.00; Zn 1.69 -0.53 -0.48; In -0.04 1.06 1.85; In -1.70 0.70 -1.09; In -1.41 -2.30 0.35; O -2.07 1.22 1.33; O -0.87 -0.37 -2.78; Cl -0.25 -1.32 2.62; O -1.12 2.67 -0.69; O -2.86 -0.97 -0.46; O 2.03 0.59 2.39; O 2.35 -0.68 -2.24; O 2.50 -2.21 -0.08; O -0.40 -2.97 -1.54", "imaginary_wavenumber_cm⁻¹": 102}, "end": {"it_is": "a chloride ion", "its_anions": [{"atom": "Cl", "its_metals_(and_how_many_O_each_has)": "Ga at 2.36 Å (4 O), In at 2.50 Å (5 O), Zn at 2.74 Å (3 O)", "Bader_charge_e": -0.62}]}, "end_over_the_start_eV": {"r²SCAN": 0.11, "HSE06": -0.1, "DD-PBE0": -0.17, "HISS": -0.44, "HSE06, relaxed": -0.1}, "barrier_eV": {"r²SCAN": 1.05, "HSE06": 1.0, "DD-PBE0": 0.98, "HISS": 0.93, "HSE06, relaxed": 1.0}, "barrier's_range_across_methods": {"eV": 0.12, "percent_of_their_mean": 12}, "zero-point_change_eV": 0.03, "rates": {"100 °C": {"prefactor_THz": 3.2, "log10_of_the_rate_per_second": {"r²SCAN": -1.6, "HSE06": -1.0, "DD-PBE0": -0.8, "HISS": 0.0, "HSE06, relaxed": -1.0}, "range_in_decades": 1.6}, "250 °C": {"prefactor_THz": 4.0, "log10_of_the_rate_per_second": {"r²SCAN": 2.5, "HSE06": 3.0, "DD-PBE0": 3.1, "HISS": 3.7, "HSE06, relaxed": 2.9}, "range_in_decades": 1.1}, "400 °C": {"prefactor_THz": 4.4, "log10_of_the_rate_per_second": {"r²SCAN": 4.8, "HSE06": 5.2, "DD-PBE0": 5.3, "HISS": 5.7, "HSE06, relaxed": 5.1}, "range_in_decades": 0.9}}}], "barriers_of_the_other_hops_that_were_found,_in_r²SCAN_at_the_lower_cutoff_eV": [1.97], "notes": ["While its hops were searched, it settled 0.11 eV under the first search's lowest form, in r²SCAN, and they start from there.", "r²SCAN's search also met a minimum 0.28 eV under the start, with the defect 3.3 Å away and 17 of the atoms moved by over 0.5 Å. That may be a gain of the film's own."]}], "note_on_the_runs": "A run of rough relaxations has up to four, with the time of all and the steps of the longest.", "run_times": ["rough r²SCAN relaxations of a search, in our DFT code, 10 runs (168 atoms): 452 to 978 s each on 4 vCPUs (AMD EPYC, Intel Xeon).", "rough r²SCAN bands, with their saddles and descents, in our DFT code, 7 runs (168 atoms): 404 to 5,192 s each on 4 vCPUs (AMD EPYC, Intel Xeon).", "r²SCAN saddle search and single point, in our DFT code (168 atoms): 290 s on 8 vCPUs (AMD EPYC).", "single points in HSE06, DD-PBE0, HISS, with the search for lower states, in our DFT code, 2 runs (168 atoms): 43 to 53 s each on one H100.", "HSE06 saddle search and single point, in our DFT code (168 atoms): 35 s on one H100.", "r²SCAN relaxation and single point, in our DFT code (168 atoms): 368 s on 8 vCPUs (Intel Xeon).", "HSE06 relaxation and single point, in our DFT code (168 atoms): 28 s on one H100.", "the whole cell's rough r²SCAN force constants, by finite differences, in our DFT code, 2 runs (168 atoms): 195 to 196 s each on one H100."]}